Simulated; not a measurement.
{"material": "P2₁/m Ta₂Se₃(10-1) on Fm-3m PbS(110)", "family": "metals on semiconductors and insulators", "design": {"substrate": "PbS", "film": "Ta2Se3", "fit": 1}, "method": "One abrupt interface between two stoichiometric slabs in vacuum, at 0 K, with the film strained to the substrate. Indices are on the axes of each space group's standard setting. Each crystal was relaxed beforehand in r²SCAN+rVV10 in VASP. The learned potential PET-MAD ranked its faces and endings, and with D3 chose the arrangement, and but for magnetic metals and some other magnets set the film's thinning and inner displacements and each slab's far face, which DFT holds as they are. r²SCAN+rVV10 in our DFT code (PAW, 480 eV, dipole correction) relaxed up to 6 Å on each side of the interface, and the same atoms of each slab alone, for up to three pairs of endings. The values are those of the pair with the highest work of separation less the cost of its two cuts, which is the potential's. Band edges are those of the unstrained bulk crystals in HSE06, plus any spin–orbit shift, lined up by the atoms' potentials in each slab's middle, and followed to the interface along any field there. The spin–orbit shifts of PbS are HSE06's own, on that build. They're how far the whole zone's edges move, against the mean potential, when the coupling is turned on.", "check_against_measurements": {"summary": "The barriers were compared with published measurements on 249 pairs, whatever face was measured and with a pair's two barriers related by its measured gap, and were 0.45 eV off for electrons and 0.53 for holes (root mean square), with the largest misses on wide gaps. Their differences between two substrates under one metal beat predicting none, though for electrons only narrowly without the gaps of over 5 eV, but those between two metals on one substrate didn't: they were 0.44 eV off against 0.38, though 70% of those measured at 0.2 eV or more had the right sign. The works were compared with those of 62 pairs, mostly from liquid drops on ceramics or glass and then raised by 28% (the median by which the solid metals' calculated surface energies exceed their liquids' measured surface tensions), and were 0.76 J/m² too high on average, most of all on nitrides, SiC and diamond, and their differences were worse than predicting none (1.04 against 0.54 J/m²). The dipole is unchecked. Where two metals' barriers were calculated to differ by 0.65 eV or more, the measured difference was typically a third of that, so a ranking of metals is the calculation's, and may not hold in real contacts. The 25 electron barriers that were calculated at 0.6 eV or less, with 1.5 eV or more for holes, were 0.5 eV too low on average. About a fifth of the library was added after this comparison: most of its magnets, ordered alloys and semimetals, every crystal of over 24 atoms, and those with Pr, Nd or a noble gas. Eleven electron barriers with those metals, seven of them Cr's, were then 0.77 eV off, or 0.43 without Cr on BN, which was 2.2 eV too low. Three more were stopped unfinished.", "properties": {"electron barrier": {"bar": "missed, with an error in a change of substrate of 0.63 eV, against a bar of 0.40 and 1.31 for predicting no change", "least_change_taken_as_resolved": "0.65 eV"}, "hole barrier": {"bar": "missed, with an error in a change of substrate of 0.80 eV, against a bar of 0.40 and 1.71 for predicting no change", "least_change_taken_as_resolved": "0.8 eV"}}, "failed": {"a barrier's change between two metals on one substrate": "an error of 0.44 eV, against a bar of 0.40 and 0.38 for predicting no change", "work of separation": "an error in a change of 1.04 J/m², against a bar of 0.45 and 0.54 for predicting no change"}}, "known_limit": "Against measurements of liquid metals on crystals with a gap, this method's works of separation did worse than predicting no change. They are those of ideal, clean faces, and can be many times the measured ones, above all on diamond, SiC and nitrides. Our DFT code often warns that a k-mesh, which is shifted off Γ, lacks the crystal's symmetry. For 107 bulk crystals with that warning, the HSE06 gaps were within 0.1 eV of VASP's. Its effect on the slabs is untested.", "warnings": ["Nothing tests how far the two crystals would react in time, or whether this interface could be grown. Other faces, endings or oxygen contents can give very different values."], "caution": "Some of these results are doubtful; see the notes after them.", "substrate": {"formula": "PbS", "space_group": "Fm-3m", "lattice_lengths_A": [5.944, 5.944, 5.944], "face": "(110)", "cells_in_the_ending": 1, "outer_planes_before_relaxing": "PbS, PbS at 2.1 Å", "on_the_relaxed_bare_face": "each element's outermost atom lies at a depth of 0.0 Å for Pb and 0.1 Å for S", "hse06_gap_eV": 0.3, "r2scan_rvv10_gap_without_spin_orbit_coupling_eV": 0.59, "spin_orbit_coupling_included": true, "bare_ionisation_energy_eV": 4.58, "bare_electron_affinity_eV": 4.27}, "film": {"formula": "Ta2Se3", "space_group": "P2_1/m", "lattice_lengths_A": [6.552, 3.415, 9.216], "face": "(10-1)", "cells_in_the_ending": 1, "outer_planes_before_relaxing": "Se₂, Se at 0.5 Å, Ta at 0.8 Å, Ta₂ at 1.8 Å", "on_the_relaxed_bare_face": "each element's outermost atom lies at a depth of 0.0 Å for Se and 1.0 Å for Ta", "note": "The lattice lengths are the unstrained crystal's, and the bare levels the strained film's.", "bare_work_function_eV": 4.59}, "fit": "3 cells of Ta₂Se₃(10-1) on 4 of PbS(110), with [111] along [1-1-1], in 99.9 Å² and 148 atoms; the film is strained by +0.5% and −2.1% in the plane and +0.9% along its normal", "values": {"electron_barrier_eV": -0.08, "hole_barrier_eV": 0.38, "work_of_separation_J_per_m2": 0.39, "shortest_distance_across_A": 2.79, "interface_dipole_eV": 0.39}, "standard_errors": {"electron_barrier_eV": 0.08, "hole_barrier_eV": 0.08, "interface_dipole_eV": 0.08}, "definitions": {"electron_barrier_eV": "The substrate's conduction edge less the Fermi level.", "hole_barrier_eV": "The Fermi level less the substrate's valence edge.", "work_of_separation_J_per_m2": "The energy to part the interface into two relaxed slabs, with the film still strained.", "shortest_distance_across_A": "The shortest distance between an atom of the substrate and one of the film.", "interface_dipole_eV": "How far joining raises the film's levels against the substrate's, from where a common vacuum level puts them.", "standard_errors": "Rough allowances for tied endings, a field in a slab, charge in r²SCAN's bands or a semimetal's gap on the k-mesh. They aren't statistical, and leave out the method's own error."}, "search": ["the learned potential PET-MAD, with D3's dispersion, relaxed 32 placings, and has a work of separation of 0.42 J/m² for this one", "PbS ends, before relaxing and in one cell of its face, in PbS, PbS at 2.1 Å", "Ta₂Se₃ ends, before relaxing and in one cell of its face, in Se₂, Se at 0.5 Å, Ta at 0.8 Å, Ta₂ at 1.8 Å"], "other_endings": [], "bonding": "shortest distance across 2.79 Å (Ta–S, the film's atom first); contacts within 1.17 times their covalent radii and 0.7 Å of both atoms' shortest: Ta–S 1.0 per nm² at 2.79 Å, Se–Pb 1.0 per nm² at 3.07 Å", "structure": {"cell_A": [[8.407, 5.944, 0.0], [-8.407, 5.944, 0.0], [0.0, 0.0, 48.0]], "symbols": "Pb S Pb S Pb S Pb S Pb S Pb S Pb S Pb S Pb S Pb S Pb S Pb S Pb S Pb S Pb S Pb S Pb S Pb S Pb S Pb S Pb S Pb S Pb S Pb S Pb S Pb S Pb S Pb S Pb S Pb S Pb S Pb S Pb S Pb S Pb S Pb S Pb S Pb S Pb S Pb S Pb S Pb S Pb S Pb S Se Se Se Ta Ta Ta Ta Se Se Se Se Se Se Ta Ta Ta Ta Se Se Se Se Se Se Ta Ta Ta Ta Se Se Se Se Se Se Ta Ta Ta Ta Se Se Se Se Se Se Ta Ta Ta Ta Se Se Se Se Se Se Ta Ta Ta Ta Se Se Se", "substrate_atoms": 88, "positions_from_the_learned_potential_A": [[-4.2, 6.17, 7.36], [-4.21, 8.83, 7.44], [-2.1, 8.96, 9.28], [-2.1, 5.98, 9.21], [-4.2, 6.03, 11.58], [-4.2, 8.81, 11.61], [-2.1, 8.92, 13.6], [-2.1, 5.94, 13.6], [-4.2, 5.94, 15.71], [4.2, 2.97, 15.71], [-2.1, 8.92, 17.81], [-2.1, 5.94, 17.81], [-4.2, 5.94, 19.91], [4.2, 2.97, 19.91], [-2.1, 8.92, 22.01], [-2.1, 5.94, 22.01], [-4.18, 5.95, 24.09], [-4.05, 8.86, 24.13], [-2.17, 8.95, 26.29], [-2.13, 6.0, 26.17], [-4.16, 6.13, 28.2], [-4.22, 8.86, 28.05], [0.0, 0.22, 7.36], [-0.0, 2.88, 7.44], [2.1, 3.02, 9.28], [-6.3, 5.98, 9.21], [-0.0, 0.08, 11.58], [0.0, 2.87, 11.61], [2.1, 2.97, 13.6], [-6.3, 5.94, 13.6], [0.0, 0.0, 15.71], [0.0, 2.97, 15.71], [2.1, 2.97, 17.81], [-6.3, 5.94, 17.81], [0.0, 0.0, 19.91], [0.0, 2.97, 19.91], [2.1, 2.97, 22.01], [-6.3, 5.94, 22.01], [0.02, 0.02, 24.05], [0.01, 2.85, 23.94], [2.09, 3.01, 26.23], [-6.34, 5.97, 26.41], [-0.02, 0.3, 28.28], [-0.03, 2.95, 28.01], [0.0, 6.17, 7.36], [-0.0, 8.83, 7.44], [2.1, 8.96, 9.28], [2.1, 5.98, 9.21], [-0.0, 6.03, 11.58], [0.0, 8.81, 11.61], [2.1, 8.92, 13.6], [2.1, 5.94, 13.6], [0.0, 5.94, 15.71], [0.0, 8.92, 15.71], [2.1, 8.92, 17.81], [2.1, 5.94, 17.81], [0.0, 5.94, 19.91], [0.0, 8.92, 19.91], [2.1, 8.92, 22.01], [2.1, 5.94, 22.01], [-0.02, 6.05, 24.07], [0.01, 8.83, 23.97], [2.01, 8.92, 26.7], [2.1, 5.98, 26.43], [-0.09, 5.96, 28.28], [0.37, 8.59, 28.99], [4.2, 6.17, 7.36], [4.2, 8.83, 7.44], [-2.1, 3.02, 9.28], [6.31, 5.98, 9.21], [4.2, 6.03, 11.58], [4.21, 8.81, 11.61], [-2.1, 2.97, 13.6], [6.3, 5.94, 13.6], [4.2, 5.94, 15.71], [-4.2, 2.97, 15.71], [-2.1, 2.97, 17.81], [6.3, 5.94, 17.81], [4.2, 5.94, 19.91], [-4.2, 2.97, 19.91], [-2.1, 2.97, 22.01], [6.3, 5.94, 22.01], [4.18, 6.05, 24.08], [4.13, 8.87, 24.04], [-2.16, 3.0, 26.21], [6.24, 5.96, 26.42], [4.15, 6.12, 28.33], [4.27, 8.85, 28.15], [0.94, 3.08, 40.53], [1.37, 6.66, 40.64], [4.45, 8.05, 40.22], [-4.31, 4.58, 39.68], [0.29, 5.14, 38.91], [3.1, 6.14, 38.81], [-3.51, 2.72, 37.66], [-3.82, 5.26, 37.32], [2.02, 4.6, 37.13], [2.37, 8.07, 37.01], [-3.46, 2.82, 34.71], [-0.28, 4.37, 34.52], [2.78, 5.66, 34.34], [2.43, 8.17, 33.94], [-4.08, 4.71, 32.88], [1.5, 3.77, 32.82], [3.26, 6.32, 31.96], [2.96, 8.81, 31.45], [-2.39, 4.29, 30.95], [0.81, 5.77, 31.16], [-1.86, 5.06, 40.53], [-1.43, 8.64, 40.64], [1.65, 10.03, 40.22], [-7.11, 6.56, 39.68], [-2.51, 7.12, 38.91], [0.3, 8.12, 38.81], [-6.31, 4.7, 37.66], [1.79, 1.3, 37.32], [-0.78, 6.59, 37.13], [-0.44, 10.05, 37.01], [-6.24, 4.78, 34.67], [-3.08, 6.31, 34.58], [-0.04, 7.65, 34.19], [-0.35, 10.16, 33.96], [-6.91, 6.74, 32.95], [-1.42, 5.81, 32.75], [0.46, 8.36, 31.75], [0.1, 10.86, 31.51], [-5.25, 6.2, 31.1], [-2.08, 7.81, 31.09], [-4.66, 7.05, 40.53], [4.17, 4.68, 40.64], [7.25, 6.07, 40.22], [-1.51, 2.6, 39.68], [3.1, 3.16, 38.91], [-2.5, 10.1, 38.81], [-0.71, 0.74, 37.66], [-1.02, 3.28, 37.32], [-3.59, 8.57, 37.13], [5.17, 6.09, 37.01], [-0.64, 0.85, 34.69], [2.57, 2.35, 34.6], [-2.83, 9.61, 34.34], [5.27, 6.2, 34.0], [-1.5, 2.88, 32.9], [-4.14, 7.74, 32.79], [6.06, 4.36, 31.97], [5.7, 6.84, 31.44], [0.34, 2.25, 31.2], [3.59, 3.84, 31.18]], "relaxed_positions_A": [[-4.2, 6.17, 7.36], [-4.21, 8.83, 7.44], [-2.1, 8.96, 9.28], [-2.1, 5.98, 9.21], [-4.2, 6.03, 11.58], [-4.2, 8.81, 11.61], [-2.1, 8.92, 13.6], [-2.1, 5.94, 13.6], [-4.2, 5.94, 15.71], [4.2, 2.97, 15.71], [-2.1, 8.92, 17.81], [-2.1, 5.94, 17.81], [-4.2, 5.94, 19.91], [4.2, 2.97, 19.91], [-2.1, 8.92, 22.01], [-2.1, 5.94, 22.01], [-4.18, 5.98, 24.06], [-4.05, 8.87, 24.12], [-2.15, 8.99, 26.27], [-2.12, 6.02, 26.13], [-4.12, 6.15, 28.16], [-4.19, 8.89, 28.03], [0.0, 0.22, 7.36], [-0.0, 2.88, 7.44], [2.1, 3.02, 9.28], [-6.3, 5.98, 9.21], [-0.0, 0.08, 11.58], [0.0, 2.87, 11.61], [2.1, 2.97, 13.6], [-6.3, 5.94, 13.6], [0.0, 0.0, 15.71], [0.0, 2.97, 15.71], [2.1, 2.97, 17.81], [-6.3, 5.94, 17.81], [0.0, 0.0, 19.91], [0.0, 2.97, 19.91], [2.1, 2.97, 22.01], [-6.3, 5.94, 22.01], [0.02, 0.04, 24.03], [0.01, 2.84, 23.95], [2.1, 3.04, 26.23], [-6.34, 5.96, 26.44], [-0.03, 0.32, 28.27], [-0.0, 2.95, 28.04], [0.0, 6.17, 7.36], [-0.0, 8.83, 7.44], [2.1, 8.96, 9.28], [2.1, 5.98, 9.21], [-0.0, 6.03, 11.58], [0.0, 8.81, 11.61], [2.1, 8.92, 13.6], [2.1, 5.94, 13.6], [0.0, 5.94, 15.71], [0.0, 8.92, 15.71], [2.1, 8.92, 17.81], [2.1, 5.94, 17.81], [0.0, 5.94, 19.91], [0.0, 8.92, 19.91], [2.1, 8.92, 22.01], [2.1, 5.94, 22.01], [-0.01, 6.06, 24.05], [0.01, 8.83, 23.97], [1.99, 8.97, 26.67], [2.06, 5.97, 26.43], [-0.12, 5.99, 28.26], [0.39, 8.58, 28.98], [4.2, 6.17, 7.36], [4.2, 8.83, 7.44], [-2.1, 3.02, 9.28], [6.31, 5.98, 9.21], [4.2, 6.03, 11.58], [4.21, 8.81, 11.61], [-2.1, 2.97, 13.6], [6.3, 5.94, 13.6], [4.2, 5.94, 15.71], [-4.2, 2.97, 15.71], [-2.1, 2.97, 17.81], [6.3, 5.94, 17.81], [4.2, 5.94, 19.91], [-4.2, 2.97, 19.91], [-2.1, 2.97, 22.01], [6.3, 5.94, 22.01], [4.18, 6.06, 24.05], [4.14, 8.86, 24.06], [-2.14, 3.05, 26.18], [6.23, 5.99, 26.42], [4.13, 6.18, 28.25], [4.26, 8.9, 28.1], [0.92, 3.09, 40.6], [1.35, 6.67, 40.7], [4.43, 8.06, 40.29], [-4.34, 4.58, 39.75], [0.27, 5.14, 38.98], [3.08, 6.15, 38.88], [-3.54, 2.73, 37.73], [-3.84, 5.27, 37.38], [1.99, 4.61, 37.19], [2.34, 8.08, 37.07], [-3.5, 2.82, 34.76], [-0.3, 4.36, 34.51], [2.77, 5.69, 34.4], [2.43, 8.18, 33.93], [-4.11, 4.71, 32.92], [1.57, 3.79, 32.84], [3.23, 6.35, 31.98], [2.92, 8.83, 31.44], [-2.41, 4.36, 30.97], [0.8, 5.78, 31.18], [-1.88, 5.07, 40.6], [-1.46, 8.65, 40.7], [1.63, 10.04, 40.29], [-7.14, 6.57, 39.75], [-2.53, 7.13, 38.98], [0.28, 8.13, 38.88], [-6.34, 4.71, 37.73], [1.76, 1.3, 37.38], [-0.81, 6.59, 37.19], [-0.46, 10.06, 37.07], [-6.26, 4.79, 34.71], [-3.1, 6.33, 34.6], [-0.05, 7.68, 34.26], [-0.37, 10.18, 33.94], [-6.88, 6.71, 32.94], [-1.43, 5.86, 32.76], [0.43, 8.35, 31.77], [0.12, 10.86, 31.48], [-5.21, 6.25, 31.08], [-2.09, 7.83, 31.06], [-4.69, 7.05, 40.6], [4.15, 4.69, 40.7], [7.23, 6.08, 40.29], [-1.53, 2.6, 39.75], [3.07, 3.16, 38.98], [-2.52, 10.11, 38.88], [-0.73, 0.75, 37.73], [-1.04, 3.29, 37.38], [-3.61, 8.57, 37.19], [5.15, 6.09, 37.07], [-0.66, 0.85, 34.71], [2.56, 2.34, 34.63], [-2.82, 9.66, 34.38], [5.24, 6.22, 33.99], [-1.62, 2.91, 32.91], [-4.15, 7.8, 32.78], [6.07, 4.37, 31.97], [5.68, 6.86, 31.44], [0.32, 2.28, 31.28], [3.58, 3.86, 31.16]], "largest_force_eV_per_A": 0.072}, "notes_on_the_results": {"warnings": ["Spin–orbit coupling may close or invert PbS's gap, so its edges may be out by a few tenths of an eV.", "A negative barrier's size isn't reliable, since the edges were corrected after the charge had settled, and the k-mesh misses the band's extremum. It means that there is little or no barrier, and that the other is about the gap.", "The comparison with measurements had no search of the whole zone, and took every spin–orbit shift from r²SCAN, so it doesn't test how the edges of PbS are found here."]}, "run_times": ["structure search with the learned potential PET-MAD and D3 (148 atoms): 236 s on 16 vCPUs (AMD EPYC).", "r²SCAN+rVV10 potentials and edges of a bulk crystal in our DFT code (2 atoms): 5 s on 16 vCPUs (AMD EPYC).", "HSE06 band edges of a bulk crystal in our DFT code (2 atoms): 8 s on 16 vCPUs (AMD EPYC).", "r²SCAN+rVV10 relaxation of a slab in our DFT code, 3 runs (60 to 148 atoms): 88 to 602 s each on 16 vCPUs (AMD EPYC, Intel Xeon).", "r²SCAN+rVV10 single point of a slab in our DFT code (148 atoms): 498 s on 60 vCPUs (AMD EPYC).", "r²SCAN+rVV10 single point of a slab in our DFT code, 2 runs (60 to 88 atoms): 60 to 164 s each on 16 vCPUs (AMD EPYC, Intel Xeon).", "HSE06 band edges of PbS, at listed points and over the zone, in our DFT code (2 atoms): 9 s on 16 vCPUs (AMD EPYC).", "HSE06 band edges of PbS over the zone, without and with spin–orbit coupling, each started from r²SCAN, in our DFT code (2 atoms): 54 s on 16 vCPUs (Intel Xeon)."]}